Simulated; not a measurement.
{"formula": "RbAg2TaS4", "space_group": "Ama2", "property": "Bader charges", "method": {"name": "r²SCAN+rVV10, with Bader's analysis of the density", "program": "our DFT code", "known_error": "In our tests on over 100 crystals, our DFT code's and VASP's mean charges of an element differed by 0.01 e in the median, and by about 0.3 e at most, in perchlorates, where our DFT code's match a calculation with all the electrons."}, "notes": ["Sites are numbered by element in the order of the structure's list, and are given only where an element's atoms differ by 0.05 e or more.", "A Bader charge is not an oxidation state: in a salt it's usually smaller, and in an alloy it also counts how the atoms share the space.", "Our own script averages the atoms' charges, and gives any maximum of the density on a bond between two like atoms of a non-metal or metalloid to those atoms.", "The values leave out spin–orbit coupling.", "The remaining notes are on the crystal's structure and ground state.", "r²SCAN+rVV10 puts Cu's and Ag's filled d levels too high, so such a compound's gap is typically 0.6 to 1.1 eV too narrow, and can close."], "structure": {"cell": {"a": 7.678, "b": 19.075, "c": 5.926}, "sites": [["Rb", "4b", 0.25, 0.1765, 0], ["Ag", "4a", 0, 0, 0.3195], ["Ag", "4b", 0.25, 0.3829, 0.2496], ["Ta", "4b", 0.25, 0.3822, 0.7485], ["S", "4b", 0.25, 0.2841, 0.5316], ["S", "4b", 0.25, 0.4834, 0.5287], ["S", "8c", 0.0016, 0.3778, 0.9695]], "relaxed_in": "r²SCAN+rVV10", "starting_structure": "a guess, made by putting other elements into another crystal's structure, and relaxing or resizing it with learned potentials"}, "values": {"mean_charges_e": {"Rb": 0.87, "Ag": 0.35, "Ta": 1.97, "S": -0.89}, "charges_of_unlike_sites_e": {"S1": -0.94, "S2": -0.85, "S3": -0.88}, "mean_basin_volumes_Å3": {"Rb": 30.7, "Ag": 22.1, "Ta": 13.8, "S": 32.1}}, "ground_state": {"method": "r²SCAN+rVV10", "program": "our DFT code", "energy_above_hull_meV_per_atom": 13, "magnetic_order": "none"}, "run_times": {"this_property": ["Our DFT code, r²SCAN+rVV10 single point with Bader charges (16 atoms, 120 k-points): 31 s on 16 vCPUs (Intel Xeon)."]}}